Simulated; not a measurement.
{"formula": "Ca3MgNb2O9", "space_group": "P2_1/c", "property": "effective masses", "method": {"name": "r²SCAN without spin–orbit coupling or phonons, as the bare bands' conductivity masses, averaged over each edge's carriers at 300 K", "program": "The DFT code and BoltzTraP2 26.3.1", "known_error": "We have no test on bands as narrow as its holes', whose masses depend strongly on the functional, and whose real carriers often hop as small polarons, while in our tests the electrons' masses of 12 semiconductors were 8% off HSE06's."}, "notes": ["A carrier's mass is the harmonic mean over directions.", "The distance to the next band is the least at one k-point, among the states within 0.1 eV of the edge.", "Coordinates of k are in the reciprocal axes of the conventional cell.", "The remaining notes are on the crystal's structure and ground state.", "In a wide-gap oxide of Ti, V, Nb, Ta, Mo or W, the gap in r²SCAN is typically 0 to 15% below the measured edge of absorption, by our tests."], "caution": "Some of these results are doubtful; see the notes after them.", "values": {"electron_mass_mₑ": 1.5, "electron_masses_by_direction_mₑ": {"at 12° from a": 1.1, "along b": 1.7, "at 12° from the normal to the ab plane": 2.0}, "electron_density_of_states_mass_mₑ": 1.4, "effective_density_of_conduction_states_at_300_K_per_cm3": 4.2e+19, "conduction_bottom_at": "Γ", "distance_to_the_next_conduction_band_eV": 0.03, "hole_mass_mₑ": 18, "hole_masses_by_direction_mₑ": {"along b": 13, "at 10° from a": 17, "at 10° from the normal to the ab plane": 29}, "hole_density_of_states_mass_mₑ": 20, "effective_density_of_valence_states_at_300_K_per_cm3": 2.3e+21, "valence_top_at": "near k = (0.07, 0.36, −0.36)", "distance_to_the_next_valence_band_eV": 0.0}, "structure": {"cell": {"a": 9.597, "b": 5.446, "c": 16.579, "beta": 124.36}, "sites": [["Ca", "4e", 0.0501, 0.0143, 0.3994], ["Ca", "4e", 0.2845, 0.5068, 0.7699], ["Ca", "4e", 0.3809, 0.0163, 0.069], ["Mg", "2a", 0, 0, 0], ["Mg", "2d", 0.5, 0, 0.5], ["Nb", "4e", 0.1759, 0.504, 0.3401], ["Nb", "4e", 0.3265, 0.5096, 0.1592], ["O", "4e", 0.0451, 0.7035, 0.7496], ["O", "4e", 0.1063, 0.5948, 0.4242], ["O", "4e", 0.1586, 0.1932, 0.5537], ["O", "4e", 0.1869, 0.7037, 0.6185], ["O", "4e", 0.2298, 0.0884, 0.7393], ["O", "4e", 0.2808, 0.2073, 0.4126], ["O", "4e", 0.3778, 0.6962, 0.4104], ["O", "4e", 0.4344, 0.5973, 0.0952], ["O", "4e", 0.4849, 0.2082, 0.2197]], "relaxed_in": "r²SCAN", "starting_structure": "a guess, made by putting other elements into another crystal's structure, and relaxing or resizing it with learned potentials"}, "ground_state": {"method": "r²SCAN", "program": "dft", "energy_above_hull_meV_per_atom": 0, "magnetic_order": "none"}, "notes_on_the_results": {"notes": ["A check of the slopes at some points suggests that the interpolation makes the holes about 9% too heavy."]}, "run_times": {"this_property": ["r²SCAN single point with band energies, 7 runs (60 atoms, 16 k-points): from 10 s (bands at 1 k-point) to 3.3 min (bands at 320 k-points) on 16 vCPUs, summing to 10 min.", "BoltzTraP2, band interpolation and Boltzmann transport (60 atoms, 33 bands, 466 irreducible k-points): 17 s on 4 vCPUs (Intel Xeon).", "Together these used 2.8 vCPU-hours."]}}